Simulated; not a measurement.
{"series": "Selective deposition: Hf(OtBu)₄ [tetrakis(tert-butoxo)hafnium] on a layer of SiMe₂(NMe₂)₂ [bis(dimethylamino)dimethylsilane] on each surface", "what_changes": "the surface", "about": "These values are gathered from the members' own records, and the series may have further members that aren't given here. A pair of members is compared in the methods that have both. The methods disagree on it if two put it in opposite orders, each by more than any stated margin, and it's otherwise too close to tell if one is within that margin. Signs are counted likewise. A percentage is null where the mean size is within the margin. Agreement between methods doesn't show that they're right.", "quantities": [{"quantity": "the whole precursor's adsorption energy on the full layer, in eV", "methods_and_checks": ["Plane-wave PAW DFT on slabs in the DFT code. Learned potentials proposed the structures, r²SCAN+rVV10 converged them, and any other method is a single point on those. Energies have no zero-point terms. Each member has the fastest of its searched reactions, by transition-state theory at 250 °C and 10 Pa, so the sort can change along the series. A product can fall back until its by-product leaves, or until a further step uses it up, which is assumed to take a second. An H atom that splits off an arriving molecule on a metal is assumed not to return. The layer is one packing in a small periodic cell, on an ideal slab, and a missing molecule repeats in every cell. A real layer has a range of gaps, and boundaries and dirt, and can spread aside to make room. A co-reactant can also change it, as by hydrolysing a silane's remaining ligands. So these numbers don't say whether a real film grows. No barrier in a layer has been checked against a measurement. Forty cases on layers were searched again, from another seed and with twice the effort. In r²SCAN+rVV10, 76 bound states moved by 0.06 eV on average (5% of the binding), and three were lower by 0.2 to 0.9 eV. 126 reactions' tops moved by 0.15 eV (13% of their mean distance from the gas's level): 12 were lower by 0.2 to 1.3 eV, and 14 higher by 0.2 to 1.0. So the fastest rate at 250 °C moved over a hundredfold on 17 of 75 faces. Both searches share their potentials and their rules for sites, and can miss the same path. These are calculated steps on ideal slabs, and no forecast of whether or where a film grows, even where the methods agree. A rule that we built on such steps called 22 of 50 published cases of selective deposition rightly (44%), where always saying “no selectivity” gets 25."], "members": [{"member": "amorphous HfO₂ with 6.7 OH per nm²", "r²SCAN+rVV10": -1.17, "rev-vdW-DF2": -0.92, "optB88-vdW": -1.56, "HSE06-D3(BJ)": -1.28, "ωB97M-V": -1.37}, {"member": "amorphous SiO₂ with 4.1 OH per nm²", "r²SCAN+rVV10": -0.95, "rev-vdW-DF2": -0.86, "optB88-vdW": -1.36, "HSE06-D3(BJ)": -1.0, "ωB97M-V": -1.08}, {"member": "bare Ru(0001)", "r²SCAN+rVV10": -0.94, "rev-vdW-DF2": -0.76, "optB88-vdW": -1.2}, {"member": "bare W(110)", "r²SCAN+rVV10": -0.92, "rev-vdW-DF2": -0.76, "optB88-vdW": -1.17}], "agreement": {"margin": 0.1, "all methods": {"on_each_member's_sign": {"agree": 4, "disagree": 0}, "on_each_pair's_order": {"agree": 2, "disagree": 0, "too_close_to_tell": 4}}, "rev-vdW-DF2 against r²SCAN+rVV10": {"on_each_member's_sign": {"agree": 4, "disagree": 0}, "on_each_pair's_order": {"agree": 2, "disagree": 0, "too_close_to_tell": 4}, "mean_difference": 0.17, "mean_absolute_difference_as_percent_of_the_mean_size": 17.1, "mean_absolute_difference_in_changes_between_members_as_percent_of_their_mean_size": 65.8}, "optB88-vdW against r²SCAN+rVV10": {"on_each_member's_sign": {"agree": 4, "disagree": 0}, "on_each_pair's_order": {"agree": 3, "disagree": 0, "too_close_to_tell": 3}, "mean_difference": -0.328, "mean_absolute_difference_as_percent_of_the_mean_size": 32.9, "mean_absolute_difference_in_changes_between_members_as_percent_of_their_mean_size": 80.3}, "HSE06-D3(BJ) against r²SCAN+rVV10": {"on_each_member's_sign": {"agree": 2, "disagree": 0}, "on_each_pair's_order": {"agree": 1, "disagree": 0}, "mean_difference": -0.08, "mean_absolute_difference_as_percent_of_the_mean_size": 7.5, "mean_absolute_difference_in_changes_between_members_as_percent_of_their_mean_size": 27.3}, "ωB97M-V against r²SCAN+rVV10": {"on_each_member's_sign": {"agree": 2, "disagree": 0}, "on_each_pair's_order": {"agree": 1, "disagree": 0}, "mean_difference": -0.165, "mean_absolute_difference_as_percent_of_the_mean_size": 15.6, "mean_absolute_difference_in_changes_between_members_as_percent_of_their_mean_size": 31.8}}}, {"quantity": "the energy of the fastest reaction's top on the full layer, from the reactants, in eV", "methods_and_checks": ["Plane-wave PAW DFT on slabs in the DFT code. Learned potentials proposed the structures, r²SCAN+rVV10 converged them, and any other method is a single point on those. Energies have no zero-point terms. Each member has the fastest of its searched reactions, by transition-state theory at 250 °C and 10 Pa, so the sort can change along the series. A product can fall back until its by-product leaves, or until a further step uses it up, which is assumed to take a second. An H atom that splits off an arriving molecule on a metal is assumed not to return. The layer is one packing in a small periodic cell, on an ideal slab, and a missing molecule repeats in every cell. A real layer has a range of gaps, and boundaries and dirt, and can spread aside to make room. A co-reactant can also change it, as by hydrolysing a silane's remaining ligands. So these numbers don't say whether a real film grows. No barrier in a layer has been checked against a measurement. Forty cases on layers were searched again, from another seed and with twice the effort. In r²SCAN+rVV10, 76 bound states moved by 0.06 eV on average (5% of the binding), and three were lower by 0.2 to 0.9 eV. 126 reactions' tops moved by 0.15 eV (13% of their mean distance from the gas's level): 12 were lower by 0.2 to 1.3 eV, and 14 higher by 0.2 to 1.0. So the fastest rate at 250 °C moved over a hundredfold on 17 of 75 faces. Both searches share their potentials and their rules for sites, and can miss the same path. These are calculated steps on ideal slabs, and no forecast of whether or where a film grows, even where the methods agree. A rule that we built on such steps called 22 of 50 published cases of selective deposition rightly (44%), where always saying “no selectivity” gets 25."], "members": [{"member": "amorphous HfO₂ with 6.7 OH per nm²", "note": "O–H* + Hf(OtBu)₄ → O–Hf(OtBu)₃* + tBuOH. Somewhere on its path other bonds changed too, or an inhibitor was pushed up.", "r²SCAN+rVV10": 0.59, "rev-vdW-DF2": 0.72, "optB88-vdW": 0.06, "HSE06-D3(BJ)": 0.46, "ωB97M-V": 0.41}, {"member": "amorphous SiO₂ with 4.1 OH per nm²", "note": "O–H* + Hf(OtBu)₄ → O–Hf(OtBu)₃* + tBuOH.", "r²SCAN+rVV10": 0.63, "rev-vdW-DF2": 1.0, "optB88-vdW": 0.24, "HSE06-D3(BJ)": 0.87, "ωB97M-V": 0.24}, {"member": "bare Ru(0001)", "note": "Hf(OtBu)₄ → C₁₆H₃₅HfO₄* + H*, by C–H scission. Somewhere on its path inhibitors have moved across the face, with no barrier calculated for that.", "r²SCAN+rVV10": 1.14, "rev-vdW-DF2": 1.45, "optB88-vdW": 0.98}, {"member": "bare W(110)", "note": "Hf(OtBu)₄ → C₁₆H₃₅HfO₄* + H*, by C–H scission. Somewhere on its path inhibitors have moved across the face, with no barrier calculated for that.", "r²SCAN+rVV10": 0.65, "rev-vdW-DF2": 0.94, "optB88-vdW": 0.58}], "agreement": {"margin": 0.1, "all methods": {"on_each_member's_sign": {"agree": 3, "disagree": 0, "too_close_to_tell": 1}, "on_each_pair's_order": {"agree": 3, "disagree": 1, "too_close_to_tell": 2}}, "rev-vdW-DF2 against r²SCAN+rVV10": {"on_each_member's_sign": {"agree": 4, "disagree": 0}, "on_each_pair's_order": {"agree": 3, "disagree": 0, "too_close_to_tell": 3}, "mean_difference": 0.275, "mean_absolute_difference_as_percent_of_the_mean_size": 36.5, "mean_absolute_difference_in_changes_between_members_as_percent_of_their_mean_size": 44.3}, "optB88-vdW against r²SCAN+rVV10": {"on_each_member's_sign": {"agree": 3, "disagree": 0, "too_close_to_tell": 1}, "on_each_pair's_order": {"agree": 3, "disagree": 0, "too_close_to_tell": 3}, "mean_difference": -0.287, "mean_absolute_difference_as_percent_of_the_mean_size": 38.2, "mean_absolute_difference_in_changes_between_members_as_percent_of_their_mean_size": 96.4}, "HSE06-D3(BJ) against r²SCAN+rVV10": {"on_each_member's_sign": {"agree": 2, "disagree": 0}, "on_each_pair's_order": {"agree": 0, "disagree": 0, "too_close_to_tell": 1}, "mean_difference": 0.055, "mean_absolute_difference_as_percent_of_the_mean_size": 30.3, "mean_absolute_difference_in_changes_between_members_as_percent_of_their_mean_size": null}, "ωB97M-V against r²SCAN+rVV10": {"on_each_member's_sign": {"agree": 2, "disagree": 0}, "on_each_pair's_order": {"agree": 0, "disagree": 0, "too_close_to_tell": 1}, "mean_difference": -0.285, "mean_absolute_difference_as_percent_of_the_mean_size": 46.7, "mean_absolute_difference_in_changes_between_members_as_percent_of_their_mean_size": null}}}, {"quantity": "the whole precursor's adsorption energy on the layer with one molecule missing, in eV", "methods_and_checks": ["Plane-wave PAW DFT on slabs in the DFT code. Learned potentials proposed the structures, r²SCAN+rVV10 converged them, and any other method is a single point on those. Energies have no zero-point terms. Each member has the fastest of its searched reactions, by transition-state theory at 250 °C and 10 Pa, so the sort can change along the series. A product can fall back until its by-product leaves, or until a further step uses it up, which is assumed to take a second. An H atom that splits off an arriving molecule on a metal is assumed not to return. The layer is one packing in a small periodic cell, on an ideal slab, and a missing molecule repeats in every cell. A real layer has a range of gaps, and boundaries and dirt, and can spread aside to make room. A co-reactant can also change it, as by hydrolysing a silane's remaining ligands. So these numbers don't say whether a real film grows. No barrier in a layer has been checked against a measurement. Forty cases on layers were searched again, from another seed and with twice the effort. In r²SCAN+rVV10, 76 bound states moved by 0.06 eV on average (5% of the binding), and three were lower by 0.2 to 0.9 eV. 126 reactions' tops moved by 0.15 eV (13% of their mean distance from the gas's level): 12 were lower by 0.2 to 1.3 eV, and 14 higher by 0.2 to 1.0. So the fastest rate at 250 °C moved over a hundredfold on 17 of 75 faces. Both searches share their potentials and their rules for sites, and can miss the same path. These are calculated steps on ideal slabs, and no forecast of whether or where a film grows, even where the methods agree. A rule that we built on such steps called 22 of 50 published cases of selective deposition rightly (44%), where always saying “no selectivity” gets 25."], "members": [{"member": "amorphous HfO₂ with 6.7 OH per nm²", "r²SCAN+rVV10": -1.43, "rev-vdW-DF2": -1.16, "optB88-vdW": -1.84, "HSE06-D3(BJ)": -1.66, "ωB97M-V": -1.63}, {"member": "amorphous SiO₂ with 4.1 OH per nm²", "r²SCAN+rVV10": -1.07, "rev-vdW-DF2": -0.9, "optB88-vdW": -1.53, "HSE06-D3(BJ)": -1.12, "ωB97M-V": -1.25}, {"member": "bare Ru(0001)", "r²SCAN+rVV10": -1.44, "rev-vdW-DF2": -1.2, "optB88-vdW": -1.7}, {"member": "bare W(110)", "r²SCAN+rVV10": -1.16, "rev-vdW-DF2": -0.59, "optB88-vdW": -1.04}], "agreement": {"margin": 0.1, "all methods": {"on_each_member's_sign": {"agree": 4, "disagree": 0}, "on_each_pair's_order": {"agree": 4, "disagree": 0, "too_close_to_tell": 2}}, "rev-vdW-DF2 against r²SCAN+rVV10": {"on_each_member's_sign": {"agree": 4, "disagree": 0}, "on_each_pair's_order": {"agree": 4, "disagree": 0, "too_close_to_tell": 2}, "mean_difference": 0.312, "mean_absolute_difference_as_percent_of_the_mean_size": 24.5, "mean_absolute_difference_in_changes_between_members_as_percent_of_their_mean_size": 89.1}, "optB88-vdW against r²SCAN+rVV10": {"on_each_member's_sign": {"agree": 4, "disagree": 0}, "on_each_pair's_order": {"agree": 4, "disagree": 0, "too_close_to_tell": 2}, "mean_difference": -0.253, "mean_absolute_difference_as_percent_of_the_mean_size": 24.5, "mean_absolute_difference_in_changes_between_members_as_percent_of_their_mean_size": 137.0}, "HSE06-D3(BJ) against r²SCAN+rVV10": {"on_each_member's_sign": {"agree": 2, "disagree": 0}, "on_each_pair's_order": {"agree": 1, "disagree": 0}, "mean_difference": -0.14, "mean_absolute_difference_as_percent_of_the_mean_size": 11.2, "mean_absolute_difference_in_changes_between_members_as_percent_of_their_mean_size": 50.0}, "ωB97M-V against r²SCAN+rVV10": {"on_each_member's_sign": {"agree": 2, "disagree": 0}, "on_each_pair's_order": {"agree": 1, "disagree": 0}, "mean_difference": -0.19, "mean_absolute_difference_as_percent_of_the_mean_size": 15.2, "mean_absolute_difference_in_changes_between_members_as_percent_of_their_mean_size": 5.6}}}, {"quantity": "the energy of the fastest reaction's top on the layer with one molecule missing, from the reactants, in eV", "methods_and_checks": ["Plane-wave PAW DFT on slabs in the DFT code. Learned potentials proposed the structures, r²SCAN+rVV10 converged them, and any other method is a single point on those. Energies have no zero-point terms. Each member has the fastest of its searched reactions, by transition-state theory at 250 °C and 10 Pa, so the sort can change along the series. A product can fall back until its by-product leaves, or until a further step uses it up, which is assumed to take a second. An H atom that splits off an arriving molecule on a metal is assumed not to return. The layer is one packing in a small periodic cell, on an ideal slab, and a missing molecule repeats in every cell. A real layer has a range of gaps, and boundaries and dirt, and can spread aside to make room. A co-reactant can also change it, as by hydrolysing a silane's remaining ligands. So these numbers don't say whether a real film grows. No barrier in a layer has been checked against a measurement. Forty cases on layers were searched again, from another seed and with twice the effort. In r²SCAN+rVV10, 76 bound states moved by 0.06 eV on average (5% of the binding), and three were lower by 0.2 to 0.9 eV. 126 reactions' tops moved by 0.15 eV (13% of their mean distance from the gas's level): 12 were lower by 0.2 to 1.3 eV, and 14 higher by 0.2 to 1.0. So the fastest rate at 250 °C moved over a hundredfold on 17 of 75 faces. Both searches share their potentials and their rules for sites, and can miss the same path. These are calculated steps on ideal slabs, and no forecast of whether or where a film grows, even where the methods agree. A rule that we built on such steps called 22 of 50 published cases of selective deposition rightly (44%), where always saying “no selectivity” gets 25."], "members": [{"member": "amorphous HfO₂ with 6.7 OH per nm²", "note": "O–H* + Hf(OtBu)₄ → O–Hf(OtBu)₃* + tBuOH. Somewhere on its path other bonds changed too, or an inhibitor was pushed up.", "r²SCAN+rVV10": -1.04, "rev-vdW-DF2": -0.58, "optB88-vdW": -1.28, "HSE06-D3(BJ)": -1.14, "ωB97M-V": -1.16}, {"member": "amorphous SiO₂ with 4.1 OH per nm²", "note": "O–H* + Hf(OtBu)₄ → O–Hf(OtBu)₃* + tBuOH.", "r²SCAN+rVV10": -0.49, "rev-vdW-DF2": -0.22, "optB88-vdW": -0.93, "HSE06-D3(BJ)": -0.48, "ωB97M-V": -0.74}, {"member": "bare Ru(0001)", "note": "Hf(OtBu)₄ → C₁₆H₃₅HfO₄* + H*, by C–H scission.", "r²SCAN+rVV10": -0.63, "rev-vdW-DF2": -0.35, "optB88-vdW": -0.75}, {"member": "bare W(110)", "note": "Hf(OtBu)₄ → C₁₆H₃₅HfO₄* + H*, by C–H scission.", "r²SCAN+rVV10": -0.57, "rev-vdW-DF2": 0.09, "optB88-vdW": -0.16}], "agreement": {"margin": 0.1, "all methods": {"on_each_member's_sign": {"agree": 3, "disagree": 0, "too_close_to_tell": 1}, "on_each_pair's_order": {"agree": 3, "disagree": 1, "too_close_to_tell": 2}}, "rev-vdW-DF2 against r²SCAN+rVV10": {"on_each_member's_sign": {"agree": 3, "disagree": 0, "too_close_to_tell": 1}, "on_each_pair's_order": {"agree": 4, "disagree": 0, "too_close_to_tell": 2}, "mean_difference": 0.417, "mean_absolute_difference_as_percent_of_the_mean_size": 61.2, "mean_absolute_difference_in_changes_between_members_as_percent_of_their_mean_size": 78.9}, "optB88-vdW against r²SCAN+rVV10": {"on_each_member's_sign": {"agree": 4, "disagree": 0}, "on_each_pair's_order": {"agree": 3, "disagree": 1, "too_close_to_tell": 2}, "mean_difference": -0.0975, "mean_absolute_difference_as_percent_of_the_mean_size": 44.3, "mean_absolute_difference_in_changes_between_members_as_percent_of_their_mean_size": 156.1}, "HSE06-D3(BJ) against r²SCAN+rVV10": {"on_each_member's_sign": {"agree": 2, "disagree": 0}, "on_each_pair's_order": {"agree": 1, "disagree": 0}, "mean_difference": -0.045, "mean_absolute_difference_as_percent_of_the_mean_size": 7.2, "mean_absolute_difference_in_changes_between_members_as_percent_of_their_mean_size": 20.0}, "ωB97M-V against r²SCAN+rVV10": {"on_each_member's_sign": {"agree": 2, "disagree": 0}, "on_each_pair's_order": {"agree": 1, "disagree": 0}, "mean_difference": -0.185, "mean_absolute_difference_as_percent_of_the_mean_size": 24.2, "mean_absolute_difference_in_changes_between_members_as_percent_of_their_mean_size": 23.6}}}]}